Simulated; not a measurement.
{"subject": "Diffusion of H as an interstitial along the coincidence interface of C54 TiSi2(001) with Ti-terminated TiN(111)", "series": ["Interstitials diffusing along the coincidence interface of C54 TiSi2(001) with Ti-terminated TiN(111), in which the moving element changes", "Diffusion of H as an interstitial along interfaces of TiSi2 (C54), in which the liner or cap changes"], "method": "Plane-wave PAW r²SCAN, at a cutoff of 510 eV, with no spin–orbit coupling, zero-point energy, tunnelling or entropy. The periodic cell has 259 sites and one defect, 12.6 Å from its images. Its size is fixed, as are the atoms at its second interface, 13.0 Å away through the TiSi2 and 9.7 Å on the other side. The perfect crystal's cell has 96 sites, and meshes that are about as dense. A learned potential proposed the defect's forms and the hops between them, some of several atoms at once, from 4.5 Å into the TiSi2, where heights are negative, to 1.0 Å beyond the interface. The guest wasn't tried on the sites of the TiN or inside that, where it may lie lower. An optimiser of ours then relaxed on r²SCAN's forces the forms that might be lowest, and the forms and saddles of the lowest routes, aiming at 0.03 eV/Å, on 4 k-points and with a Gaussian smearing of 0.25 eV. Those runs had no spin. Hops in which atoms pass from site to site in a ring round the cell, or that take an antisite about half its width from the rest of the defect, were left out. Each relaxed hop was traced from end to end, in steps that move no atom by more than about 0.7 Å, so a short one may have no points but its ends and its top. No frequencies were calculated. Each energy is a single point on 19 k-points, with a search for lower electronic states, extrapolated from a smearing of 0.15 eV. There the program solves a few k-points and interpolates to the rest, and the search's trials take a coarser mesh. The other methods are such single points on r²SCAN's deciding structures, on 19 k-points, scaled to their own volume of TiSi2: PBEsol (480 eV, lengths × 0.996) and RPBE (480 eV, lengths × 1.0114). Lengths, charges and moments are r²SCAN's. A route is a chain of hops that carries H on without end, at least partly along the named direction, and its migration barrier is its highest point over that defect's lowest form. Each migration barrier counts from the lowest state in its own cell, so where the interface binds the mover it can have a higher one than the crystal and still carry more.", "known_errors": "In random cases without a gap, a second search, twice as hard and on another potential, changed the easiest direction's value by 0.03 eV on average (2% of the mean value), and by over 0.1 eV in 4 of 32, and the other direction's by 0.02 eV on average (1% of the mean value), and by over 0.1 eV in 3 of 32. In tests, mostly of metals' grain boundaries, a new search in a cell of about twice the area changed the easiest direction's value by 0.15 eV on average (8% of the mean value), and by over 0.1 eV in 7 of 12, and the other direction's by 0.13 eV on average (6% of the mean value), and by over 0.1 eV in 3 of 11. One ordered boundary or interface at 0 K isn't a real one, which is more disordered and has many routes.", "lab_check": "This sort missed its lab check, of activation energies along wires' interfaces. Differences between liners or caps were off by 0.39 eV, or 128% of their measured size. Real liners and caps are often amorphous, and ours are crystals.", "clean_interface": {"method": "r²SCAN", "surface_cells_of_wire_and_partner": [7, 19], "angle_between_their_shortest_lattice_vectors_deg": 4.2, "wire_strain_percent": 0, "partner_principal_strains_percent": [-3.1, -3.6], "wire_thickness_A": 13.0, "partner_thickness_A": 9.7, "wire_atoms_in_a_full_layer": 21, "wire_atoms_added_at_the_interface": 0, "wires_outer_layers": [{"atoms": 21, "spacing_from_the_partners_first_layer_A": 2.31}], "pairs_across_the_interface": {"Si-N": {"shortest_A": 3.43}, "Si-Ti": {"shortest_A": 2.47, "within_3.25_A": {"pairs_per_nm2": 26.2, "mean_A": 2.76}}, "Ti-N": {"shortest_A": 3.65}, "Ti-Ti": {"shortest_A": 2.58, "within_3.84_A": {"pairs_per_nm2": 21.8, "mean_A": 3.21}}}, "work_of_separation_J_m2": 3.96, "work_of_parting_one_layer_within_the_wire_J_m2": 2.94, "doubts": ["Some of these results are doubtful; see the notes after them."], "found_by": "learned potentials' searches over translations and the number of the wire's formula units, with the lowest forms relaxed in r²SCAN. The orientation and termination were chosen, and the interface was kept sharp.", "notes_on_the_results": {"doubts": ["It has an electronic state 0.27 eV a cell below the one in which it was relaxed."]}}, "doubts": ["Some of these results are doubtful; see the notes after them."], "in_the_perfect_crystal": [{"defect": "H as an interstitial", "searched": {"PET-MAD": {"starts": 29, "forms": 3, "paths": 83}, "r²SCAN": {"forms": 1, "paths": 2, "further_tops_looked_at": 7}}, "forms": [{"form": "A", "H": {"neighbours_A": {"Si": [1.79, 1.83], "Ti": [1.82, 1.85]}, "next_atom_beyond_those_A": 2.47, "Voronoi_volume_A3": 8.0, "Bader_charge_e": -0.68}, "over_the_lowest_form_eV": {"r²SCAN": 0.0}}], "main_hops": [{"hop": 1, "between_forms": ["A", "A"], "atoms_that_move_A": [["H", 1.82]], "H_at_the_top": {"neighbours_A": {"Si": [1.63], "Ti": [1.76, 1.77]}, "next_atom_beyond_those_A": 2.23, "Voronoi_volume_A3": 8.4, "Bader_charge_e": -0.74}, "top_over_its_two_ends_eV": {"r²SCAN": [0.19, 0.19]}, "top_over_the_lowest_form_eV": {"r²SCAN": 0.19}}, {"hop": 2, "between_forms": ["A", "A"], "atoms_that_move_A": [["H", 2.91]], "H_at_the_top": {"neighbours_A": {"Si": [1.67, 1.67], "Ti": [1.79]}, "next_atom_beyond_those_A": 2.38, "Voronoi_volume_A3": 8.5, "Bader_charge_e": -0.86}, "top_over_its_two_ends_eV": {"r²SCAN": [0.39, 0.39]}, "top_over_the_lowest_form_eV": {"r²SCAN": 0.39}}], "lowest_route_in_any_direction": {"hops_in_a_repeat": 4, "repeat_A": 4.75, "highest_hop": 2, "migration_barrier_eV": {"r²SCAN": 0.39, "PBEsol": 0.44, "RPBE": 0.38}}}], "at_the_interface": [{"defect": "H as an interstitial", "searched": {"PET-MAD": {"starts": 224, "forms": 90, "paths": 443}, "r²SCAN": {"forms": 13, "paths": 10, "further_tops_looked_at": 12}}, "forms": [{"form": "A", "H": {"height_A": 0.27, "neighbours_A": {"Ti": [1.87, 1.87, 1.89, 1.98]}, "next_atom_beyond_those_A": 2.45, "Voronoi_volume_A3": 9.1, "moment_muB": -0.0}, "over_the_lowest_form_eV": {"r²SCAN": 0.0}}, {"form": "B", "H": {"height_A": 0.37, "neighbours_A": {"Ti": [1.81, 1.84, 1.85, 1.9]}, "next_atom_beyond_those_A": 2.52, "Voronoi_volume_A3": 8.9, "moment_muB": -0.0}, "over_the_lowest_form_eV": {"r²SCAN": 0.01}}, {"form": "C", "H": {"height_A": 0.41, "neighbours_A": {"Ti": [1.77, 1.82, 1.84, 1.87]}, "next_atom_beyond_those_A": 2.49, "Voronoi_volume_A3": 8.8, "moment_muB": -0.0}, "over_the_lowest_form_eV": {"r²SCAN": 0.01}}, {"form": "D", "H": {"height_A": 0.36, "neighbours_A": {"Ti": [1.82, 1.84, 1.86, 1.91]}, "next_atom_beyond_those_A": 2.55, "Voronoi_volume_A3": 9.0, "moment_muB": 0.0}, "over_the_lowest_form_eV": {"r²SCAN": 0.02}}, {"form": "E", "H": {"height_A": 0.32, "neighbours_A": {"Ti": [1.83, 1.85, 1.9, 1.93]}, "next_atom_beyond_those_A": 2.55, "Voronoi_volume_A3": 8.8, "moment_muB": -0.0}, "over_the_lowest_form_eV": {"r²SCAN": 0.05}}, {"form": "F", "H": {"height_A": 0.16, "neighbours_A": {"Ti": [1.8, 1.89, 1.93, 2.04], "N": [2.21], "Si": [2.38]}, "next_atom_beyond_those_A": 2.69, "Voronoi_volume_A3": 8.7, "moment_muB": -0.0}, "over_the_lowest_form_eV": {"r²SCAN": 0.32}}, {"form": "G", "H": {"height_A": 0.48, "neighbours_A": {"Ti": [1.78, 1.82, 1.82], "Si": [1.79]}, "next_atom_beyond_those_A": 2.48, "Voronoi_volume_A3": 8.5, "moment_muB": 0.0}, "over_the_lowest_form_eV": {"r²SCAN": 0.88}}, {"form": "H", "H": {"height_A": 0.33, "neighbours_A": {"Ti": [1.82, 1.84, 1.93], "Si": [2.03]}, "next_atom_beyond_those_A": 2.46, "Voronoi_volume_A3": 9.0, "moment_muB": -0.0}, "over_the_lowest_form_eV": {"r²SCAN": 0.89}}], "main_hops": [{"hop": 1, "between_forms": ["H", "F"], "atoms_that_move_A": [["H", 1.88]], "H_at_the_top": {"height_A": 0.04, "neighbours_A": {"Ti": [1.85, 1.9], "Si": [1.94]}, "next_atom_beyond_those_A": 2.27, "Voronoi_volume_A3": 9.3, "moment_muB": -0.0}, "top_over_its_two_ends_eV": {"r²SCAN": [0.19, 0.76]}, "top_over_the_lowest_form_eV": {"r²SCAN": 1.08}}, {"hop": 2, "between_forms": ["G", "D"], "atoms_that_move_A": [["H", 2.82]], "H_at_the_top": {"height_A": 0.11, "neighbours_A": {"Si": [1.74], "Ti": [1.82, 1.88]}, "next_atom_beyond_those_A": 2.36, "Voronoi_volume_A3": 9.2, "moment_muB": 0.0}, "top_over_its_two_ends_eV": {"r²SCAN": [0.26, 1.12]}, "top_over_the_lowest_form_eV": {"r²SCAN": 1.14}}, {"hop": 3, "between_forms": ["E", "G"], "atoms_that_move_A": [["H", 2.86]], "H_at_the_top": {"height_A": 0.12, "neighbours_A": {"Si": [1.78], "Ti": [1.87, 1.93]}, "next_atom_beyond_those_A": 2.22, "Voronoi_volume_A3": 9.6, "moment_muB": 0.01}, "top_over_its_two_ends_eV": {"r²SCAN": [1.15, 0.32]}, "top_over_the_lowest_form_eV": {"r²SCAN": 1.21}}, {"hop": 4, "between_forms": ["B", "A"], "atoms_that_move_A": [["H", 3.09]], "H_at_the_top": {"height_A": -0.13, "neighbours_A": {"Si": [1.83], "Ti": [2.01, 2.02]}, "next_atom_beyond_those_A": 2.24, "Voronoi_volume_A3": 9.4, "moment_muB": -0.0}, "top_over_its_two_ends_eV": {"r²SCAN": [1.24, 1.25]}, "top_over_the_lowest_form_eV": {"r²SCAN": 1.25}}], "lowest_route_along_[110]": {"hops_in_a_repeat": 10, "repeat_A": {"[110]": 9.56, "the normal to [110]": 8.26}, "highest_hop": 4, "migration_barrier_eV": {"r²SCAN": 1.25, "PBEsol": 1.11, "RPBE": 1.13}}, "lowest_route_along_the_normal_to_[110]": {"hops_in_a_repeat": 10, "repeat_A": {"[110]": 9.56, "the normal to [110]": 8.26}, "highest_hop": 4, "migration_barrier_eV": {"r²SCAN": 1.25, "PBEsol": 1.11, "RPBE": 1.13}}}], "result": {"in the perfect crystal": {"migration_barrier_eV": {"r²SCAN": 0.39, "PBEsol": 0.44, "RPBE": 0.38}}, "along [110]": {"migration_barrier_eV": {"r²SCAN": 1.25, "PBEsol": 1.11, "RPBE": 1.13}}, "along the normal to [110]": {"migration_barrier_eV": {"r²SCAN": 1.25, "PBEsol": 1.11, "RPBE": 1.13}}, "segregation_energy_eV_negative_if_bound": {"r²SCAN": -1.1, "PBEsol": -1.02, "RPBE": -1.02}, "easiest_top_over_the_lowest_state_in_the_perfect_crystal_eV": {"r²SCAN": 0.15, "PBEsol": 0.09, "RPBE": 0.12}, "easiest_direction_less_the_perfect_crystal_eV": {"r²SCAN": 0.86, "PBEsol": 0.68, "RPBE": 0.75}, "agreement": "The methods agree on the sign. In r²SCAN, PBEsol and RPBE the migration barrier is higher along the interface. They span 0.18 eV, or 21% of the largest.", "with_the_segregation_energy_counted": {"about": "That difference plus the segregation energy is the change in the activation energy of the flux that this defect carries, while it's dilute and in equilibrium with the perfect crystal. A strongly bound one soon fills its sites, and then gains less. Another defect may carry more.", "easiest_direction_less_the_perfect_crystal_eV": {"r²SCAN": -0.24, "PBEsol": -0.34, "RPBE": -0.26}, "agreement": "The methods agree on the sign. In r²SCAN, PBEsol and RPBE that flux has a lower activation energy along the interface. They span 0.10 eV, or 29% of the largest."}, "log10_rates": {"about": "The common logarithm of (kT/h) exp(−E/kT), per second, with that migration barrier as E. The prefactor is assumed, and entropies and correlation are left out, so it may be off by a few powers of ten. It's for a defect that is already there.", "at_100_C": {"easiest direction": {"r²SCAN": -4.0, "PBEsol": -2.1, "RPBE": -2.4, "spread": 1.9}, "perfect crystal": {"r²SCAN": 7.6, "PBEsol": 6.9, "RPBE": 7.8, "spread": 0.9}}, "at_400_C": {"easiest direction": {"r²SCAN": 3.8, "PBEsol": 4.8, "RPBE": 4.7, "spread": 1.0}, "perfect crystal": {"r²SCAN": 10.2, "PBEsol": 9.9, "RPBE": 10.3, "spread": 0.4}}}}, "structures": {"of": "H as an interstitial, at the interface, relaxed in r²SCAN", "cell_A": [[11.873, 4.1324, 0.0], [2.3153, 12.3972, 0.0], [-0.4881, -0.3071, 22.7451]], "interface_at_z_A": 11.37, "symbols": "Ti Si Si Ti Si Si Ti Si Si Ti Si Si Ti Si Si Ti Si Si Ti Si Si N N N N N N N N N N N N N N N N N N N Ti Ti Ti Ti Ti Ti Ti Ti Ti Ti Ti Ti Ti Ti Ti Ti Ti Ti Ti Ti Si Si Ti Si Si Ti Si Si Ti Si Si Ti Si Si Ti Si Si Ti Si Si Ti Si Si Ti Si Si Ti Si Si Ti Si Si Ti Si Si Ti Si Si Ti Si Si Ti Si Si Ti Si Si Ti Si Si Ti Si Si Ti Si Si Ti Si Si Ti Si Si Ti Si Si Ti Si Si Ti Si Si Ti Si Si Ti Si Si Ti Si Si Ti Si Si Ti Si Si Ti Si Si Ti Si Si Ti Si Si Ti Si Si Ti Si Si Ti Si Si Ti Ti Ti Ti Ti Ti Ti Ti Ti Ti Ti Ti Ti Ti Ti Ti Ti Ti Ti N N N N N N N N N N N N N N N N N N N Ti Ti Ti Ti Ti Ti Ti Ti Ti Ti Ti Ti Ti Ti Ti Ti Ti Ti Ti N N N N N N N N N N N N N N N N N N N Ti Ti Ti Ti Ti Ti Ti Ti Ti Ti Ti Ti Ti Ti Ti Ti Ti Ti Ti H", "lowest_form_A": [[10.78, 3.99, 22.34], [1.66, 9.38, 22.08], [3.86, 11.01, 22.12], [1.28, 3.96, 22.32], [1.2, 1.2, 22.13], [3.49, 2.71, 22.09], [6.07, 3.89, 22.26], [8.49, 13.6, 22.07], [10.8, 15.09, 22.11], [3.9, 8.21, 22.34], [3.76, 5.58, 22.23], [6.18, 6.66, 22.09], [8.49, 8.15, 22.32], [8.52, 5.52, 22.1], [10.83, 6.71, 22.5], [6.21, 12.27, 22.3], [6.18, 9.6, 22.48], [8.54, 10.79, 22.1], [10.92, 12.4, 22.26], [10.83, 9.56, 22.09], [1.32, 6.6, 22.24], [5.99, 2.88, 18.67], [3.14, 3.07, 18.7], [6.67, 12.86, 18.7], [7.94, 10.29, 18.73], [1.49, 0.72, 18.71], [5.06, 10.46, 18.77], [6.32, 7.89, 18.76], [10.49, 5.06, 18.76], [2.17, 10.71, 18.74], [3.45, 8.09, 18.72], [4.68, 5.48, 18.72], [11.15, 15.07, 18.68], [12.44, 12.46, 18.71], [1.85, 5.72, 18.75], [9.55, 12.66, 18.68], [10.83, 10.04, 18.68], [12.1, 7.46, 18.77], [9.22, 7.67, 18.74], [7.62, 5.27, 18.7], [6.11, 4.57, 19.76], [3.23, 4.67, 19.95], [4.56, 2.11, 19.88], [8.08, 11.99, 19.93], [1.66, 2.39, 19.91], [5.14, 12.14, 19.87], [6.49, 9.55, 20.03], [10.57, 6.72, 20.02], [0.03, -0.02, 19.91], [3.5, 9.74, 19.92], [4.81, 7.1, 19.93], [8.97, 4.28, 19.94], [12.47, 14.15, 19.89], [1.94, 7.45, 19.95], [9.67, 14.33, 19.91], [10.93, 11.7, 19.77], [12.23, 9.16, 19.92], [9.32, 9.36, 19.87], [7.72, 6.92, 19.89], [12.55, 14.65, 1.53], [3.03, 9.1, 1.64], [3.06, 11.89, 1.62], [0.7, 2.22, 1.72], [5.34, 13.26, 1.59], [3.07, 3.66, 1.63], [5.42, 2.25, 1.52], [10.11, 13.26, 1.58], [7.86, 3.65, 1.59], [3.04, 6.38, 1.68], [5.36, 5.0, 1.6], [5.48, 7.76, 1.7], [7.8, 6.38, 1.62], [10.12, 5.02, 1.69], [10.17, 7.77, 1.72], [5.39, 10.54, 1.7], [7.8, 9.11, 1.71], [7.84, 11.86, 1.65], [10.18, 10.51, 1.6], [12.49, 9.12, 1.68], [12.6, 11.91, 1.6], [3.02, 10.52, 3.78], [3.07, 7.77, 3.79], [5.39, 9.12, 3.8], [3.05, 2.25, 3.75], [5.43, 11.94, 3.79], [7.72, 13.27, 3.72], [10.13, 14.65, 3.75], [10.2, 11.93, 3.73], [12.48, 13.28, 3.74], [5.42, 6.35, 3.8], [5.48, 3.63, 3.74], [7.76, 4.97, 3.78], [10.18, 6.37, 3.83], [10.23, 3.63, 3.77], [0.64, 0.83, 3.82], [7.79, 10.52, 3.8], [7.83, 7.75, 3.81], [10.14, 9.15, 3.78], [12.54, 10.54, 3.77], [0.71, 3.65, 3.8], [3.02, 4.99, 3.78], [1.84, 8.48, 5.89], [4.19, 7.06, 5.9], [4.24, 9.84, 5.9], [4.21, 12.58, 5.94], [6.56, 11.18, 5.89], [4.31, 1.6, 5.87], [8.96, 12.59, 5.85], [11.31, 11.23, 5.87], [11.38, 14.0, 5.9], [4.24, 4.31, 5.91], [6.59, 2.94, 5.92], [6.66, 5.68, 5.95], [9.0, 4.31, 5.94], [13.66, 15.34, 5.95], [11.42, 5.69, 5.96], [6.6, 8.42, 5.92], [8.93, 7.03, 5.95], [9.0, 9.81, 5.9], [11.34, 8.44, 5.89], [1.83, 2.89, 5.9], [1.87, 5.71, 5.89], [4.22, 8.45, 8.01], [4.24, 5.73, 8.05], [6.53, 7.05, 8.09], [6.57, 12.6, 7.97], [6.64, 9.84, 8.01], [8.96, 11.19, 7.96], [11.34, 12.59, 8.07], [11.32, 9.87, 7.95], [1.78, 7.07, 7.98], [6.59, 4.32, 8.16], [9.02, 13.94, 8.0], [11.28, 15.31, 8.1], [11.41, 4.31, 8.17], [1.91, 9.83, 8.09], [4.19, 11.16, 8.06], [8.95, 8.44, 8.09], [9.03, 5.7, 8.11], [11.3, 7.1, 8.04], [1.88, 4.3, 8.0], [1.93, 1.56, 8.1], [4.21, 2.94, 8.06], [2.84, 6.28, 10.07], [5.11, 5.17, 10.36], [5.48, 7.92, 10.2], [5.49, 10.56, 10.12], [7.82, 9.1, 10.35], [7.82, 11.93, 9.94], [10.16, 10.5, 10.11], [12.36, 9.01, 9.9], [12.46, 12.04, 10.35], [5.56, 2.26, 10.1], [10.12, 13.13, 10.34], [7.85, 3.57, 10.33], [12.58, 14.78, 10.18], [3.03, 8.92, 10.22], [3.29, 11.83, 10.34], [7.72, 6.25, 10.18], [10.16, 5.06, 10.36], [10.06, 7.85, 10.34], [0.57, 2.26, 10.14], [5.59, 13.3, 10.3], [2.96, 3.46, 10.32], [12.56, 14.09, 12.67], [9.69, 14.38, 12.5], [10.95, 11.74, 12.55], [12.18, 9.11, 12.4], [8.09, 11.94, 12.41], [9.34, 9.31, 12.57], [10.59, 6.67, 12.51], [5.14, 12.14, 12.53], [6.43, 9.5, 12.52], [7.74, 6.97, 12.66], [8.99, 4.33, 12.53], [3.56, 9.85, 12.49], [4.86, 7.09, 12.49], [6.19, 4.51, 12.54], [1.99, 7.43, 12.52], [3.3, 4.78, 12.52], [4.45, 2.15, 12.52], [1.65, 2.38, 12.57], [-0.09, 0.02, 12.56], [11.04, 13.39, 13.74], [8.18, 13.6, 13.68], [9.44, 11.0, 13.7], [10.73, 8.37, 13.71], [6.57, 11.2, 13.67], [7.83, 8.63, 13.76], [9.11, 6.0, 13.76], [3.65, 11.46, 13.74], [4.94, 8.81, 13.69], [6.23, 6.2, 13.73], [7.51, 3.6, 13.76], [2.11, 9.06, 13.73], [3.34, 6.44, 13.72], [4.64, 3.81, 13.71], [12.35, 10.78, 13.68], [1.73, 4.06, 13.67], [2.99, 1.41, 13.73], [0.12, 1.66, 13.74], [12.67, 15.78, 13.77], [11.18, 15.06, 14.97], [5.98, 2.87, 14.92], [9.56, 12.66, 14.92], [10.84, 10.06, 14.91], [6.68, 12.87, 14.91], [7.94, 10.28, 14.93], [9.22, 7.68, 14.97], [1.49, 0.71, 14.95], [5.07, 10.48, 14.93], [6.33, 7.88, 14.97], [7.6, 5.27, 14.96], [2.2, 10.71, 14.97], [3.46, 8.11, 14.94], [4.74, 5.49, 14.94], [12.46, 12.44, 14.95], [1.84, 5.7, 14.92], [3.11, 3.09, 14.94], [12.1, 7.45, 14.93], [10.48, 5.06, 14.96], [9.67, 14.32, 16.21], [4.49, 2.14, 16.2], [8.05, 11.94, 16.2], [9.33, 9.33, 16.22], [5.19, 12.15, 16.22], [6.44, 9.54, 16.23], [7.72, 6.94, 16.24], [-0.01, -0.01, 16.24], [3.58, 9.76, 16.23], [4.83, 7.16, 16.22], [6.1, 4.54, 16.21], [12.57, 14.12, 16.23], [1.96, 7.37, 16.21], [3.22, 4.77, 16.21], [10.94, 11.72, 16.2], [12.22, 9.12, 16.21], [1.61, 2.38, 16.22], [10.61, 6.72, 16.23], [8.99, 4.34, 16.23], [7.49, 3.61, 17.47], [4.59, 3.82, 17.47], [8.18, 13.6, 17.47], [9.44, 10.98, 17.46], [2.98, 1.43, 17.49], [6.56, 11.2, 17.51], [7.82, 8.6, 17.53], [0.12, 1.66, 17.53], [3.68, 11.44, 17.5], [4.95, 8.83, 17.53], [6.21, 6.22, 17.49], [12.68, 15.79, 17.52], [2.06, 9.04, 17.5], [3.34, 6.42, 17.5], [11.06, 13.39, 17.47], [12.34, 10.78, 17.47], [1.72, 4.05, 17.51], [10.73, 8.39, 17.51], [9.1, 6.0, 17.52], [1.97, 5.75, 11.64]], "top_of_the_easiest_route_A": [[10.78, 3.99, 22.34], [1.66, 9.38, 22.08], [3.86, 11.01, 22.12], [1.28, 3.96, 22.32], [1.2, 1.2, 22.13], [3.49, 2.71, 22.09], [6.07, 3.89, 22.26], [8.49, 13.6, 22.07], [10.8, 15.09, 22.11], [3.9, 8.21, 22.34], [3.76, 5.58, 22.23], [6.18, 6.66, 22.09], [8.49, 8.15, 22.32], [8.52, 5.52, 22.1], [10.83, 6.71, 22.5], [6.21, 12.27, 22.3], [6.18, 9.6, 22.48], [8.54, 10.79, 22.1], [10.92, 12.4, 22.26], [10.83, 9.56, 22.09], [1.32, 6.6, 22.24], [5.99, 2.88, 18.67], [3.14, 3.07, 18.7], [6.67, 12.86, 18.7], [7.94, 10.29, 18.73], [1.49, 0.72, 18.71], [5.06, 10.46, 18.77], [6.32, 7.89, 18.76], [10.49, 5.06, 18.76], [2.17, 10.71, 18.74], [3.45, 8.09, 18.72], [4.68, 5.48, 18.72], [11.15, 15.07, 18.68], [12.44, 12.46, 18.71], [1.85, 5.72, 18.75], [9.55, 12.66, 18.68], [10.83, 10.04, 18.68], [12.1, 7.46, 18.77], [9.22, 7.67, 18.74], [7.62, 5.27, 18.7], [6.11, 4.57, 19.76], [3.23, 4.67, 19.95], [4.56, 2.11, 19.88], [8.08, 11.99, 19.93], [1.66, 2.39, 19.91], [5.14, 12.14, 19.87], [6.49, 9.55, 20.03], [10.57, 6.72, 20.02], [0.03, -0.02, 19.91], [3.5, 9.74, 19.92], [4.81, 7.1, 19.93], [8.97, 4.28, 19.94], [12.47, 14.15, 19.89], [1.94, 7.45, 19.95], [9.67, 14.33, 19.91], [10.93, 11.7, 19.77], [12.23, 9.16, 19.92], [9.32, 9.36, 19.87], [7.72, 6.92, 19.89], [12.55, 14.65, 1.53], [3.03, 9.1, 1.64], [3.06, 11.89, 1.62], [0.71, 2.23, 1.72], [5.35, 13.27, 1.59], [3.08, 3.67, 1.63], [5.42, 2.26, 1.52], [10.11, 13.26, 1.58], [7.86, 3.66, 1.59], [3.05, 6.38, 1.68], [5.36, 5.0, 1.6], [5.48, 7.76, 1.7], [7.8, 6.38, 1.62], [10.13, 5.03, 1.69], [10.17, 7.77, 1.72], [5.39, 10.54, 1.7], [7.8, 9.11, 1.71], [7.84, 11.87, 1.65], [10.18, 10.52, 1.6], [12.5, 9.12, 1.68], [12.61, 11.91, 1.6], [3.03, 10.52, 3.78], [3.08, 7.78, 3.79], [5.39, 9.12, 3.8], [3.06, 2.25, 3.75], [5.44, 11.94, 3.79], [7.72, 13.27, 3.73], [10.14, 14.65, 3.75], [10.21, 11.93, 3.74], [12.48, 13.28, 3.74], [5.43, 6.36, 3.8], [5.48, 3.63, 3.74], [7.76, 4.97, 3.78], [10.18, 6.37, 3.83], [10.24, 3.63, 3.77], [0.65, 0.83, 3.82], [7.8, 10.52, 3.8], [7.83, 7.75, 3.81], [10.15, 9.15, 3.79], [12.55, 10.54, 3.77], [0.72, 3.65, 3.8], [3.03, 4.99, 3.79], [1.85, 8.49, 5.9], [4.2, 7.06, 5.9], [4.25, 9.85, 5.9], [4.22, 12.58, 5.94], [6.56, 11.19, 5.89], [4.32, 1.61, 5.87], [8.97, 12.6, 5.86], [11.32, 11.22, 5.88], [11.39, 14.0, 5.91], [4.25, 4.32, 5.91], [6.6, 2.94, 5.92], [6.67, 5.69, 5.95], [9.01, 4.32, 5.94], [13.67, 15.34, 5.95], [11.43, 5.69, 5.96], [6.6, 8.43, 5.92], [8.94, 7.04, 5.95], [9.01, 9.82, 5.9], [11.36, 8.44, 5.9], [1.84, 2.89, 5.9], [1.88, 5.71, 5.88], [4.24, 8.46, 8.01], [4.23, 5.74, 8.07], [6.53, 7.05, 8.08], [6.58, 12.61, 7.97], [6.65, 9.85, 8.0], [8.98, 11.19, 7.97], [11.35, 12.58, 8.08], [11.36, 9.86, 7.98], [1.8, 7.07, 7.96], [6.58, 4.32, 8.16], [9.03, 13.95, 8.0], [11.28, 15.32, 8.1], [11.41, 4.32, 8.16], [1.92, 9.84, 8.09], [4.21, 11.17, 8.06], [8.96, 8.45, 8.09], [9.02, 5.71, 8.11], [11.3, 7.09, 8.04], [1.89, 4.29, 7.99], [1.94, 1.56, 8.09], [4.21, 2.94, 8.07], [2.8, 6.28, 10.1], [5.09, 5.17, 10.37], [5.51, 7.93, 10.19], [5.51, 10.56, 10.12], [7.83, 9.13, 10.35], [7.82, 11.92, 9.94], [10.2, 10.5, 10.11], [12.4, 8.9, 9.94], [12.51, 12.32, 10.37], [5.57, 2.26, 10.1], [10.07, 13.1, 10.36], [7.86, 3.57, 10.33], [12.65, 14.9, 10.17], [3.1, 8.93, 10.23], [3.34, 11.85, 10.34], [7.71, 6.26, 10.18], [10.12, 5.12, 10.36], [10.05, 7.84, 10.34], [0.57, 2.2, 10.13], [5.6, 13.32, 10.3], [2.91, 3.5, 10.33], [12.55, 14.08, 12.64], [9.69, 14.38, 12.5], [10.96, 11.72, 12.55], [12.19, 9.11, 12.42], [8.1, 11.94, 12.41], [9.34, 9.31, 12.57], [10.59, 6.68, 12.52], [5.14, 12.14, 12.52], [6.43, 9.5, 12.52], [7.74, 6.97, 12.66], [8.99, 4.33, 12.53], [3.56, 9.85, 12.5], [4.84, 7.09, 12.48], [6.19, 4.52, 12.53], [1.96, 7.41, 12.51], [3.29, 4.79, 12.52], [4.45, 2.15, 12.52], [1.65, 2.39, 12.56], [-0.09, 0.02, 12.55], [11.04, 13.39, 13.74], [8.18, 13.6, 13.68], [9.44, 11.0, 13.7], [10.73, 8.37, 13.72], [6.57, 11.21, 13.67], [7.83, 8.63, 13.76], [9.11, 6.0, 13.76], [3.66, 11.46, 13.74], [4.94, 8.8, 13.68], [6.22, 6.21, 13.72], [7.51, 3.6, 13.76], [2.1, 9.05, 13.71], [3.34, 6.44, 13.72], [4.62, 3.82, 13.7], [12.35, 10.77, 13.73], [1.74, 4.06, 13.67], [2.98, 1.41, 13.73], [0.12, 1.66, 13.74], [12.67, 15.78, 13.76], [11.17, 15.06, 14.96], [5.98, 2.87, 14.92], [9.56, 12.66, 14.92], [10.84, 10.05, 14.92], [6.68, 12.87, 14.91], [7.94, 10.28, 14.93], [9.22, 7.68, 14.98], [1.49, 0.7, 14.95], [5.07, 10.48, 14.93], [6.32, 7.89, 14.96], [7.6, 5.27, 14.96], [2.2, 10.71, 14.96], [3.45, 8.1, 14.94], [4.74, 5.49, 14.93], [12.46, 12.45, 14.96], [1.84, 5.69, 14.92], [3.11, 3.09, 14.94], [12.1, 7.46, 14.93], [10.48, 5.06, 14.97], [9.67, 14.32, 16.2], [4.49, 2.14, 16.2], [8.05, 11.94, 16.2], [9.33, 9.33, 16.22], [5.19, 12.15, 16.22], [6.44, 9.54, 16.23], [7.72, 6.94, 16.24], [-0.01, -0.01, 16.24], [3.57, 9.76, 16.23], [4.83, 7.16, 16.22], [6.1, 4.54, 16.2], [12.57, 14.12, 16.23], [1.96, 7.37, 16.22], [3.22, 4.77, 16.21], [10.94, 11.72, 16.2], [12.22, 9.12, 16.21], [1.61, 2.38, 16.22], [10.61, 6.72, 16.23], [8.99, 4.34, 16.23], [7.49, 3.61, 17.47], [4.59, 3.82, 17.47], [8.18, 13.6, 17.47], [9.44, 10.98, 17.46], [2.98, 1.43, 17.49], [6.56, 11.2, 17.51], [7.82, 8.6, 17.53], [0.12, 1.66, 17.53], [3.68, 11.44, 17.5], [4.95, 8.83, 17.53], [6.21, 6.22, 17.49], [12.68, 15.79, 17.52], [2.06, 9.04, 17.5], [3.34, 6.42, 17.5], [11.06, 13.39, 17.48], [12.34, 10.78, 17.47], [1.72, 4.05, 17.52], [10.73, 8.38, 17.51], [9.1, 6.0, 17.52], [12.5, 10.71, 11.24]]}, "notes_on_the_results": {"doubts": ["For H as an interstitial, at the interface: in r²SCAN and RPBE, the cell without the defect is magnetic, which may be an artefact.", "For H as an interstitial, at the interface: the final single point at its lowest form is magnetic, which lowers it by 0.29 eV in r²SCAN and 0.06 eV in RPBE, and it wasn't relaxed in that state.", "For H as an interstitial, at the interface: the final single point at its highest point along [110] is magnetic, which lowers it by 0.24 eV in r²SCAN, and it wasn't relaxed in that state.", "For H as an interstitial, at the interface: the final single point at its highest point along the normal to [110] is magnetic, which lowers it by 0.24 eV in r²SCAN, and it wasn't relaxed in that state."]}, "run_times": ["search for forms and paths on the learned potential PET-MAD (260 atoms): 12,211 s on 16 vCPUs (Intel Xeon).", "r²SCAN relaxations of forms, paths and saddles in the DFT code, 12 runs (260 atoms): 25 to 174 s each on one H100.", "force constants on the learned potential PET-MAD, from which DFT's optimiser starts, 8 runs (260 atoms): 162 to 367 s each on 8 vCPUs (AMD EPYC, Intel Xeon).", "search for forms and paths on the learned potential PET-MAD, 13 runs (97 to 260 atoms): 3 to 1,490 s each on 8 vCPUs (AMD EPYC, Intel Xeon).", "r²SCAN single point, with a search for lower electronic states, in the DFT code, 12 runs (260 atoms): 135 to 202 s each on one H100.", "PBEsol stresses of the perfect crystal, for its lattice, in the DFT code (6 atoms): 76 s on 16 vCPUs (AMD EPYC).", "PBEsol single point, with a search for lower electronic states, in the DFT code, 4 runs (260 atoms): 136 to 187 s each on one H100.", "RPBE stresses of the perfect crystal, for its lattice, in the DFT code (6 atoms): 59 s on 16 vCPUs (AMD EPYC).", "RPBE single point, with a search for lower electronic states, in the DFT code, 4 runs (260 atoms): 95 to 151 s each on one H100.", "r²SCAN single point, with a search for lower electronic states, in the DFT code (259 atoms): 137 s on one H200.", "PBEsol single point, with a search for lower electronic states, in the DFT code (259 atoms): 158 s on one H200.", "RPBE single point, with a search for lower electronic states, in the DFT code (259 atoms): 99 s on one H200.", "r²SCAN relaxations of forms, paths and saddles in the DFT code, 7 runs (97 atoms): 69 to 1,490 s each on 8 vCPUs (AMD EPYC, Intel Xeon).", "r²SCAN single point, with a search for lower electronic states, in the DFT code, 4 runs (96 to 97 atoms): 359 to 779 s each on 8 vCPUs (AMD EPYC, Intel Xeon).", "PBEsol single point, with a search for lower electronic states, in the DFT code, 3 runs (96 to 97 atoms): 237 to 788 s each on 8 vCPUs (AMD EPYC, AMD EPYC 9755, Intel Xeon).", "RPBE single point, with a search for lower electronic states, in the DFT code, 3 runs (96 to 97 atoms): 202 to 385 s each on 8 vCPUs (AMD EPYC, Intel Xeon)."]}